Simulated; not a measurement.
{"formula": "Eu(NH3)2(BH4)2", "space_group": "Pbcn", "property": "effective masses", "method": {"name": "r²SCAN+rVV10 without spin–orbit coupling or phonons, as the bare bands' conductivity masses, averaged over each edge's carriers at 300 K", "program": "The DFT code and BoltzTraP2 26.3.1", "known_error": "We have no test on magnets or on bands as narrow as its holes', whose masses depend strongly on the functional, and whose real carriers often hop as small polarons."}, "notes": ["The layers lie in the ab plane.", "A carrier's mass is the harmonic mean over directions.", "The distance to the next band is the least at one k-point, among the states within 0.1 eV of the edge.", "A density-of-states mass is that of one band with both spins which would hold as many carriers.", "Spin–orbit coupling on its heavy atoms can change the masses markedly.", "The moments are held in their order, which a real crystal may have lost at 300 K. Another order, even of nearly the same energy, can halve or double a heavy mass.", "Values are capped at 50 mₑ. A heavier mass is only rough, and the interpolation's noise can make it far too light.", "r²SCAN+rVV10 puts europium's filled 4f states too high, so the holes here may be theirs where a real crystal's aren't.", "The remaining notes are on the crystal's structure and ground state.", "r²SCAN can make the volume of a compound of divalent Eu 5% too small.", "r²SCAN puts europium's filled 4f states too high, so the real gap may be much wider than r²SCAN's.", "r²SCAN+rVV10 can choose the wrong magnetic order, or give one to a crystal that really has none."], "caution": "Some of these results are doubtful; see the notes after them.", "structure": {"cell": {"a": 6.536, "b": 8.233, "c": 12.366}, "sites": [["N", "8d", 0.2555, 0.2432, 0.0823], ["H", "8d", 0.0941, 0.45, 0.3913], ["H", "8d", 0.1114, 0.0199, 0.394], ["H", "8d", 0.1052, 0.2955, 0.609], ["H", "8d", 0.1715, 0.3314, 0.8368], ["H", "8d", 0.2207, 0.1707, 0.0183], ["H", "8d", 0.2207, 0.1452, 0.5496], ["H", "8d", 0.2432, 0.0249, 0.7522], ["Eu", "4c", 0, 0.2409, 0.25], ["B", "8d", 0.2262, 0.4734, 0.8442]], "relaxed_in": "r²SCAN+rVV10", "starting_structure": "a guess, made by putting other elements into another crystal's structure, and relaxing or resizing it with learned potentials"}, "values": {"electron_mass_mₑ": 0.7, "electron_masses_by_direction_mₑ": {"along a": 0.55, "along b": 0.81, "along c": 0.82}, "electron_mass_within_layers_mₑ": 0.66, "electron_density_of_states_mass_mₑ": 0.45, "effective_density_of_conduction_states_at_300_K_per_cm3": 7.5e+18, "conduction_bottom_at": "Γ", "distance_to_the_next_conduction_band_of_its_spin_eV": 0.32, "distance_to_the_conduction_bottom_of_the_other_spin_eV": 0.11, "hole_mass_mₑ": "over 50", "hole_masses_by_direction_mₑ": {"along b": "over 50", "along a": "over 50", "along c": "over 50"}, "hole_mass_within_layers_mₑ": "over 50", "hole_density_of_states_mass_mₑ": 22, "effective_density_of_valence_states_at_300_K_per_cm3": 2.6e+21, "valence_top_at": "Γ", "distance_to_the_next_valence_band_of_its_spin_eV": 0.0, "distance_to_the_valence_top_of_the_other_spin_eV": "over 3"}, "ground_state": {"method": "r²SCAN+rVV10", "program": "dft", "energy_above_hull_meV_per_atom": 0, "magnetic_order": "ferromagnetic", "kind_of_order_is_decided_in_this_method": false}, "notes_on_the_results": {"notes": ["Holes, whose edge lies at Γ: 150 mₑ along b, 170 along a and 690 along c, with a harmonic mean of 210. Within the layers the mass runs from 150 mₑ along b to 170 along a, with a harmonic mean of 160. Their density-of-states mass, that of one band with both spins which would hold as many carriers as all their valleys do, is 22.1 mₑ. Two bands of one spin meet at the edge, to within 5 meV. The other spin's edge lies about 4.70 eV lower.", "The gap of these bands, 1.31 eV, is well under HSE06's, 3.43, so their edges may be other states than the real ones, or have other shapes.", "A check of the slopes at some points suggests that the interpolation makes the holes about 9% too heavy.", "The remaining notes are on the crystal's structure and ground state.", "The magnetic order is undecided, since the lowest states are too close to rank with confidence."]}, "run_times": {"this_property": ["r²SCAN+rVV10 single point with band energies, 6 runs (76 atoms, 72 k-points, spin-polarised): from 45 s (bands at 4 k-points) to 4.9 min (bands at 320 k-points) on 16 vCPUs (Intel Xeon), summing to 13 min.", "BoltzTraP2, band interpolation and Boltzmann transport (76 atoms, 32 bands, 201 irreducible k-points): 13 s on 4 vCPUs (AMD EPYC).", "Together these used 3.5 vCPU-hours."]}}